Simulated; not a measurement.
{"reaction": "PtF6 + CH3 → PtF5 + CH3F", "what": "Abstraction in the gas: CH3 takes F from Pt.", "about": "One reaction of two uncharged molecules in the gas. The first is a precursor for atomic layer or chemical vapour deposition, a fragment of one or the product of its earlier exchanges, and the other a co-reactant, etchant, by-product or radical that it may meet. Such reactions run where doses overlap, and are only analogues of those on a surface. The reaction was listed by rule, so the same pair may react faster in another way, and its molecules may never have been made. Each is taken as a monomer, though some, such as BH3 and many of Al's, dimerise. Formulas show which atoms are joined, and no multiple bonds.", "method": {"program": "PySCF 2.15.1, in Gaussian basis sets with density fitting. Elements beyond Kr have scalar-relativistic core potentials, and lighter ones no relativity.", "search": "The learned potential OrbMol-v2 searched each molecule's shapes, conformers and spins. It sought the path from random guesses with the bonds half made, and by drawing the free molecules together, and followed each saddle down on both sides. Isomers of one complex are taken to interconvert freely.", "structures": "The lowest few forms of each molecule and the lowest path's saddles were relaxed in ωB97X-D3(BJ), in def2-TZVP with def2-SVP on C and H. So were that path's intermediates, and the reactants' complex and the deepest one where the potential binds them by over 34 kJ/mol, in one whole spin. That functional also gave the harmonic vibrations (by finite differences), the dipoles, the Mayer bond orders and the Hirshfeld charges, whose free atoms are spherical, spin-restricted Hartree–Fock ones.", "energies": "Single points on those structures in def2-TZVPD, with no counterpoise correction. ωB97M-V is the main method, and each molecule has the spin that is lowest in it. Open shells are unrestricted, and so is a singlet saddle, pair's complex or molecule with a partly filled d shell, where ωB97X-D3(BJ) finds that lower. Those states were tested for stability only in that functional, from which the others start. The d⁰ molecules of Cr, Ru and Os were tested too, unless a doubt says otherwise, but are taken as open shells only where all four functionals prefer that by 8 kJ/mol or more, since exact exchange favours it. Other singlet molecules are restricted and untested. r²SCAN has no exact exchange, and usually puts barriers too low. Spin–orbit coupling is left out, but for the levels of free O, OH and halogen atoms, which are from separate first-order PBE0 runs in our DFT code.", "CCSD(T)": "On restricted Hartree–Fock orbitals with a frozen core, in def2-TZVPP, plus MP2's change on going to def2-QZVPP. It isn't extrapolated to a complete basis. Transition metals' outer s and p shells, and the d shells of Ga to Br and In to I, are correlated in these valence bases with no counterpoise correction, which overbinds their saddles and complexes (by up to 26 kJ/mol, or 39%, in a few tests in MP2).", "thermal_terms": "Ideal gases at 1 bar, of rigid rotors with unscaled harmonic vibrations, each in one conformer. The entropy of modes under about 100 cm⁻¹ is damped by Grimme's formula. All the methods share these terms."}, "known_errors": ["Against measurements on small molecules, ωB97M-V missed three of our five marks. Its reaction enthalpies are off by 7 kJ/mol on average (8%) in 27 cases with no transition metal, which passed, and by 20 (24%) in 14 with one, which missed. Its 16 rates of abstraction are off threefold on average, which passed. Its 12 other rates are off twentyfold, and their changes between like cases by 106%, which missed. The worst are its only two of transition metals: Ti(NMe2)4 with NH3 is ten million times too slow, for no known reason, and Fe(CO)4 with H2, which changes spin, 20,000 times too fast. Its 20 activation energies are off by 7 kJ/mol (42%), which missed. In that order CCSD(T), which lacks that Ti case, is off by 6%, 16%, elevenfold, eightfold and 21%. Four more cases have no calculated rate. Nearly all the rates are of silanes and germanes, and none is of Mo, W, Ru, Rh or Ir, nor of an exchange between centres, a silylation, an addition to an oxo or a transfer of O.", "In 47 random cases with a rate, most of them small, a separate search from other random starts gave one over ten times higher in 1 (2%), by 300,000 times, and over ten times lower in 2.", "DFT refines only the potential's lowest saddle for a stage, unless that fails. "], "molecules": {"PtF6": {"spin": "triplet", "other_spins_over_it_kJ_mol": {"singlet, as one determinant that mixes spins (⟨S²⟩ is 1.00 in ωB97M-V), so the pure spin's gap can be twice this": {"ωB97M-V": 18.5, "PW6B95-D3(BJ)": 15.6, "PBE0-D3(BJ)": 16.4, "r²SCAN-D4": 15.9}}, "reacting_bonds": ["Pt–F 1.82 Å, order 0.93"], "charges_e": ["Pt +1.05"], "dipole_D": 0.0, "symmetry_number": 24}, "CH3": {"spin": "doublet", "dipole_D": 0.0, "symmetry_number": 6}, "PtF5": {"spin": "doublet", "charges_e": ["Pt +1.01"], "dipole_D": 1.74, "symmetry_number": 4}, "CH3F": {"spin": "singlet", "reacting_bonds": ["C–F 1.39 Å, order 0.86"], "charges_e": ["C -0.01"], "dipole_D": 1.96, "symmetry_number": 3}}, "reaction_enthalpy_at_298_K_kJ_mol": {"ωB97M-V": -294.5, "PW6B95-D3(BJ)": -274.5, "PBE0-D3(BJ)": -254.1, "r²SCAN-D4": -182.9, "CCSD(T)": -278.1, "range": "111.6 kJ/mol, 43% of their mean size", "signs": "agree"}, "of_which_zero_point_kJ_mol": 16.8, "reaction_entropy_at_298_K_J_mol_K": 28.8, "ωB97M-V_reaction_free_energy_at_1_bar_kJ_mol": {"100 °C": -305.0, "200 °C": -307.0, "300 °C": -308.6, "400 °C": -310.0}, "doubts": ["An open 5d shell has strong spin–orbit coupling, which is left out, and can move these energies by tens of kJ/mol.", "Some of these results are doubtful; see the notes after them."], "notes_on_the_results": {"doubts": ["The doublet saddle mixes spins (⟨S²⟩ is 1.67 in ωB97M-V, for 0.75), so one determinant describes it poorly, and nothing was projected out.", "In DFT the doublet path stops at an intermediate, and the rest of the way wasn't followed, so a higher saddle may have been missed.", "Its highest saddle lies below the free reactants in electronic energy, where transition-state theory overstates the rate. No barrier was sought on the way into the complex before it.", "At 100 °C and 1 bar a complex's free energy in ωB97M-V is 66 kJ/mol under both the free reactants' and the products'. So once collisions have cooled it the pair can be held there, and the products may come far more slowly than this rate, which counts only free reactants."]}, "run_times": ["search over shapes, conformers and spins, with the learned potential OrbMol-v2, 4 runs (4 to 7 atoms): 13 to 31 s each on 4 vCPUs (AMD EPYC, Intel Xeon).", "ωB97X-D3(BJ) relaxations and vibrations, and single points in four functionals, in PySCF, 2 runs (6 to 7 atoms): 1,900 to 4,288 s each on 16 vCPUs (AMD EPYC).", "ωB97X-D3(BJ) relaxations and vibrations, and single points in four functionals, in PySCF, 2 runs (4 to 5 atoms): 17 to 24 s each on 4 vCPUs (AMD EPYC).", "search for a reaction's path, with the learned potential OrbMol-v2, 2 runs (11 atoms): 347 to 394 s each on 16 vCPUs (AMD EPYC).", "ωB97X-D3(BJ) saddle search and vibrations, and single points in four functionals, in PySCF (11 atoms): 8,453 s on 8 vCPUs (AMD EPYC).", "ωB97X-D3(BJ) relaxation of a complex, its vibrations, and single points in four functionals, in PySCF (11 atoms): 915 s on 8 vCPUs (AMD EPYC).", "CCSD(T) in a triple-zeta basis, and MP2 in that and a quadruple-zeta one, in PySCF, 2 runs (6 to 7 atoms): 2,470 to 3,444 s each on 16 vCPUs (AMD EPYC).", "CCSD(T) in a triple-zeta basis, and MP2 in that and a quadruple-zeta one, in PySCF, 2 runs (4 to 5 atoms): 11 to 18 s each on 4 vCPUs (AMD EPYC)."]}